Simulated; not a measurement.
{"material": "P-6m2 MoP(10-10) on P4₂/nmc ZrO₂(001)", "family": "metals on semiconductors and insulators", "design": {"substrate": "ZrO2 P4_2/nmc", "film": "MoP", "fit": 1}, "method": "One abrupt interface between two stoichiometric slabs in vacuum, at 0 K, with the film strained to the substrate. Indices are on the axes of each space group's standard setting. Each crystal was relaxed beforehand in r²SCAN+rVV10 in VASP. The learned potential PET-MAD ranked its faces and endings, and with D3 chose the arrangement, and but for magnetic metals and some other magnets set the film's thinning and inner displacements and each slab's far face, which DFT holds as they are. r²SCAN+rVV10 in our DFT code (PAW, 480 eV, dipole correction) relaxed up to 6 Å on each side of the interface, and the same atoms of each slab alone, for up to three pairs of endings. The values are those of the pair with the highest work of separation less the cost of its two cuts, which is the potential's less what the bare slabs gain in DFT. Band edges are those of the unstrained bulk crystals in HSE06, plus any spin–orbit shift from r²SCAN in VASP, lined up by the atoms' potentials in each slab's middle, and followed to the interface along any field there.", "check_against_measurements": {"summary": "The barriers were compared with published measurements on 249 pairs, whatever face was measured and with a pair's two barriers related by its measured gap, and were 0.45 eV off for electrons and 0.53 for holes (root mean square), with the largest misses on wide gaps. Their differences between two substrates under one metal beat predicting none, though for electrons only narrowly without the gaps of over 5 eV, but those between two metals on one substrate didn't: they were 0.44 eV off against 0.38, though 70% of those measured at 0.2 eV or more had the right sign. The works were compared with those of 62 pairs, mostly from liquid drops on ceramics or glass and then raised by 28% (the median by which the solid metals' calculated surface energies exceed their liquids' measured surface tensions), and were 0.76 J/m² too high on average, most of all on nitrides, SiC and diamond, and their differences were worse than predicting none (1.04 against 0.54 J/m²). The dipole is unchecked. Where two metals' barriers were calculated to differ by 0.65 eV or more, the measured difference was typically a third of that, so a ranking of metals is the calculation's, and may not hold in real contacts. The 25 electron barriers that were calculated at 0.6 eV or less, with 1.5 eV or more for holes, were 0.5 eV too low on average. About a fifth of the library was added after this comparison: most of its magnets, ordered alloys and semimetals, every crystal of over 24 atoms, and those with Pr, Nd or a noble gas. Eleven electron barriers with those metals, seven of them Cr's, were then 0.77 eV off, or 0.43 without Cr on BN, which was 2.2 eV too low. Three more were stopped unfinished.", "properties": {"electron barrier": {"bar": "missed, with an error in a change of substrate of 0.63 eV, against a bar of 0.40 and 1.31 for predicting no change", "least_change_taken_as_resolved": "0.65 eV"}, "hole barrier": {"bar": "missed, with an error in a change of substrate of 0.80 eV, against a bar of 0.40 and 1.71 for predicting no change", "least_change_taken_as_resolved": "0.8 eV"}}, "failed": {"a barrier's change between two metals on one substrate": "an error of 0.44 eV, against a bar of 0.40 and 0.38 for predicting no change", "work of separation": "an error in a change of 1.04 J/m², against a bar of 0.45 and 0.54 for predicting no change"}}, "known_limit": "Against measurements of liquid metals on crystals with a gap, this method's works of separation did worse than predicting no change. They are those of ideal, clean faces, and can be many times the measured ones, above all on diamond, SiC and nitrides.", "warnings": ["Nothing tests how far the two crystals would react in time, or whether this interface could be grown. Other faces, endings or oxygen contents can give very different values."], "substrate": {"formula": "ZrO2", "space_group": "P4_2/nmc", "lattice_lengths_A": [3.596, 3.596, 5.201], "face": "(001)", "cells_in_the_ending": 1, "outer_planes_before_relaxing": "O, Zr at 1.0 Å, O at 2.1 Å, O at 2.6 Å", "on_the_relaxed_bare_face": "each element's outermost atom lies at a depth of 0.0 Å for O and 0.9 Å for Zr", "hse06_gap_eV": 5.69, "r2scan_rvv10_gap_without_spin_orbit_coupling_eV": 4.58, "spin_orbit_coupling_included": true, "bare_ionisation_energy_eV": 8.89, "bare_electron_affinity_eV": 3.19}, "film": {"formula": "MoP", "space_group": "P-6m2", "lattice_lengths_A": [3.229, 3.229, 3.18], "face": "(10-10)", "cells_in_the_ending": 1, "outer_planes_before_relaxing": "P, Mo at 0.9 Å, P at 2.8 Å", "on_the_relaxed_bare_face": "each element's outermost atom lies at a depth of 0.0 Å for P and 1.0 Å for Mo", "note": "The lattice lengths are the unstrained crystal's, and the bare levels the strained film's.", "bare_work_function_eV": 5.41}, "fit": "5 cells of MoP(10-10) on 4 of ZrO₂(001), with [1-21-6] along [100], in 51.7 Å² and 134 atoms; the film is strained by +1.1% and −0.4% in the plane and −0.4% along its normal", "values": {"electron_barrier_eV": 1.45, "hole_barrier_eV": 4.25, "work_of_separation_J_per_m2": 0.78, "shortest_distance_across_A": 1.65, "interface_dipole_eV": 0.77}, "standard_errors": {}, "definitions": {"electron_barrier_eV": "The substrate's conduction edge less the Fermi level.", "hole_barrier_eV": "The Fermi level less the substrate's valence edge.", "work_of_separation_J_per_m2": "The energy to part the interface into two relaxed slabs, with the film still strained.", "shortest_distance_across_A": "The shortest distance between an atom of the substrate and one of the film.", "interface_dipole_eV": "How far joining raises the film's levels against the substrate's, from where a common vacuum level puts them."}, "search": ["the learned potential PET-MAD, with D3's dispersion, relaxed 32 placings, and has a work of separation of 1.07 J/m² for this one", "ZrO₂ ends, before relaxing and in one cell of its face, in O, Zr at 1.0 Å, O at 2.1 Å, O at 2.6 Å", "MoP ends, before relaxing and in one cell of its face, in P, Mo at 0.9 Å, P at 2.8 Å"], "other_endings": [], "bonding": "shortest distance across 1.65 Å (P–O, the film's atom first); contacts within 1.17 times their covalent radii and 0.7 Å of both atoms' shortest: P–O 3.9 per nm² at 1.65 Å, Mo–O 3.9 per nm² at 2.34–2.36 Å, P–Zr 9.7 per nm² at 2.50–3.04 Å, Mo–Zr 1.9 per nm² at 3.44 Å", "structure": {"cell_A": [[7.192, 0.0, 0.0], [0.0, 7.192, 0.0], [0.0, 0.0, 44.8]], "symbols": "O Zr O O Zr O O Zr O O Zr O O Zr O O Zr O O Zr O O Zr O O Zr O O Zr O O Zr O O Zr O O Zr O O Zr O O Zr O O Zr O O Zr O O Zr O O Zr O O Zr O O Zr O O Zr O O Zr O O Zr O O Zr O O Zr O O Zr O O Zr O Mo P Mo P Mo P Mo P Mo P Mo P Mo P Mo P Mo P Mo P Mo P Mo P Mo P Mo P Mo P Mo P Mo P Mo P Mo P Mo P Mo P Mo P Mo P Mo P Mo P", "substrate_atoms": 84, "positions_from_the_learned_potential_A": [[1.78, 0.01, 6.84], [1.78, 1.8, 7.79], [7.18, 1.81, 8.73], [1.78, 0.01, 9.46], [7.17, 0.0, 10.43], [7.19, 1.8, 11.44], [1.8, 0.0, 12.04], [1.8, 1.8, 13.05], [0.0, 1.8, 14.09], [1.8, 0.0, 14.61], [0.0, 0.0, 15.65], [0.0, 1.8, 16.69], [1.8, 0.0, 17.21], [1.8, 1.8, 18.25], [0.0, 1.79, 19.27], [1.81, 0.01, 19.83], [0.01, 0.04, 20.78], [6.72, 1.76, 21.73], [1.75, 0.11, 22.44], [1.81, 1.8, 23.58], [7.13, 1.34, 24.21], [1.78, 3.6, 6.84], [1.78, 5.4, 7.79], [7.18, 5.4, 8.73], [1.78, 3.6, 9.46], [7.17, 3.6, 10.43], [7.19, 5.4, 11.44], [1.8, 3.6, 12.04], [1.8, 5.39, 13.05], [0.0, 5.39, 14.09], [1.8, 3.6, 14.61], [0.0, 3.6, 15.65], [0.0, 5.39, 16.69], [1.8, 3.6, 17.21], [1.8, 5.39, 18.25], [0.0, 5.39, 19.32], [1.77, 3.56, 19.92], [7.14, 3.59, 20.88], [7.12, 5.48, 21.91], [1.36, 3.51, 22.62], [1.64, 5.42, 23.16], [0.05, 5.81, 24.5], [5.38, 0.01, 6.84], [5.38, 1.8, 7.79], [3.58, 1.81, 8.73], [5.38, 0.01, 9.46], [3.58, 0.0, 10.43], [3.59, 1.8, 11.44], [5.39, 0.0, 12.04], [5.39, 1.8, 13.05], [3.6, 1.8, 14.09], [5.39, 0.0, 14.61], [3.6, 0.0, 15.65], [3.6, 1.8, 16.69], [5.39, 0.0, 17.21], [5.39, 1.8, 18.25], [3.6, 1.8, 19.34], [5.36, 7.16, 19.88], [3.59, 0.05, 20.91], [3.53, 1.88, 21.94], [4.98, 7.08, 22.7], [5.35, 1.83, 23.52], [3.61, 2.19, 24.57], [5.38, 3.6, 6.84], [5.38, 5.4, 7.79], [3.58, 5.4, 8.73], [5.38, 3.6, 9.46], [3.58, 3.6, 10.43], [3.59, 5.4, 11.44], [5.39, 3.6, 12.04], [5.39, 5.39, 13.05], [3.6, 5.39, 14.09], [5.39, 3.6, 14.61], [3.6, 3.6, 15.65], [3.6, 5.39, 16.69], [5.39, 3.6, 17.21], [5.39, 5.39, 18.25], [3.59, 5.36, 19.31], [5.39, 3.6, 19.83], [3.63, 3.59, 20.81], [3.28, 5.34, 21.86], [5.31, 3.74, 22.61], [5.24, 5.4, 23.75], [3.23, 4.89, 24.47], [5.26, 5.3, 37.96], [0.22, 6.01, 37.26], [5.98, 6.73, 35.36], [0.94, 0.26, 34.44], [5.26, 5.3, 32.58], [0.22, 6.02, 31.65], [5.97, 6.75, 29.8], [0.91, 0.27, 28.9], [6.65, 0.97, 27.08], [0.2, 5.99, 26.16], [3.82, 2.42, 37.96], [5.98, 3.14, 37.26], [4.54, 3.86, 35.36], [6.7, 4.58, 34.44], [3.82, 2.42, 32.58], [5.97, 3.14, 31.65], [4.54, 3.85, 29.8], [6.7, 4.57, 28.93], [5.26, 5.28, 27.14], [6.01, 3.26, 25.98], [2.38, 6.73, 37.96], [4.54, 0.26, 37.26], [3.1, 0.98, 35.36], [5.26, 1.7, 34.44], [2.38, 6.74, 32.58], [4.54, 0.27, 31.65], [3.1, 0.99, 29.79], [5.24, 1.71, 28.84], [3.84, 2.42, 26.98], [4.56, 0.12, 26.01], [0.95, 3.86, 37.96], [3.1, 4.58, 37.26], [1.66, 5.3, 35.36], [3.82, 6.02, 34.44], [0.94, 3.86, 32.58], [3.1, 4.58, 31.65], [1.66, 5.29, 29.81], [3.81, 6.02, 28.92], [2.37, 6.74, 27.13], [3.11, 4.65, 26.13], [6.7, 0.98, 37.96], [1.66, 1.7, 37.26], [0.22, 2.42, 35.36], [2.38, 3.14, 34.44], [6.69, 0.98, 32.58], [1.66, 1.71, 31.65], [0.22, 2.42, 29.8], [2.41, 3.13, 28.87], [0.96, 3.86, 27.12], [1.63, 1.69, 26.17]], "relaxed_positions_A": [[1.78, 0.01, 6.84], [1.78, 1.8, 7.79], [7.18, 1.81, 8.73], [1.78, 0.01, 9.46], [7.17, 0.0, 10.43], [7.19, 1.8, 11.44], [1.8, 0.0, 12.04], [1.8, 1.8, 13.05], [0.0, 1.8, 14.09], [1.8, 0.0, 14.61], [0.0, 0.0, 15.65], [0.0, 1.8, 16.69], [1.8, 0.0, 17.21], [1.8, 1.8, 18.25], [0.0, 1.81, 19.28], [1.77, -0.01, 19.84], [-0.03, -0.0, 20.85], [7.1, 1.76, 21.86], [1.85, 0.02, 22.47], [1.73, 1.78, 23.5], [7.05, 1.28, 24.4], [1.78, 3.6, 6.84], [1.78, 5.4, 7.79], [7.18, 5.4, 8.73], [1.78, 3.6, 9.46], [7.17, 3.6, 10.43], [7.19, 5.4, 11.44], [1.8, 3.6, 12.04], [1.8, 5.39, 13.05], [0.0, 5.39, 14.09], [1.8, 3.6, 14.61], [0.0, 3.6, 15.65], [0.0, 5.39, 16.69], [1.8, 3.6, 17.21], [1.8, 5.39, 18.25], [-0.01, 5.37, 19.28], [1.8, 3.59, 19.85], [7.18, 3.56, 20.86], [7.21, 5.4, 21.88], [1.62, 3.55, 22.49], [1.74, 5.38, 23.29], [0.0, 5.89, 24.32], [5.38, 0.01, 6.84], [5.38, 1.8, 7.79], [3.58, 1.81, 8.73], [5.38, 0.01, 9.46], [3.58, 0.0, 10.43], [3.59, 1.8, 11.44], [5.39, 0.0, 12.04], [5.39, 1.8, 13.05], [3.6, 1.8, 14.09], [5.39, 0.0, 14.61], [3.6, 0.0, 15.65], [3.6, 1.8, 16.69], [5.39, 0.0, 17.21], [5.39, 1.8, 18.25], [3.59, 1.77, 19.28], [5.39, 7.19, 19.81], [3.59, -0.0, 20.86], [3.59, 1.81, 21.86], [5.28, 7.12, 22.44], [5.33, 1.78, 23.46], [3.6, 2.23, 24.42], [5.38, 3.6, 6.84], [5.38, 5.4, 7.79], [3.58, 5.4, 8.73], [5.38, 3.6, 9.46], [3.58, 3.6, 10.43], [3.59, 5.4, 11.44], [5.39, 3.6, 12.04], [5.39, 5.39, 13.05], [3.6, 5.39, 14.09], [5.39, 3.6, 14.61], [3.6, 3.6, 15.65], [3.6, 5.39, 16.69], [5.39, 3.6, 17.21], [5.39, 5.39, 18.25], [3.6, 5.41, 19.29], [5.38, 3.58, 19.81], [3.62, 3.57, 20.85], [3.48, 5.35, 21.89], [5.39, 3.63, 22.43], [5.32, 5.37, 23.51], [3.46, 4.8, 24.32], [5.32, 5.34, 37.75], [0.29, 6.06, 37.06], [6.04, 6.78, 35.16], [1.0, 0.31, 34.24], [5.32, 5.34, 32.38], [0.28, 6.06, 31.45], [6.04, 6.8, 29.6], [0.98, 0.31, 28.66], [6.73, 1.03, 26.73], [0.28, 6.02, 25.94], [3.88, 2.46, 37.75], [6.04, 3.18, 37.06], [4.6, 3.9, 35.16], [6.76, 4.62, 34.24], [3.88, 2.47, 32.38], [6.03, 3.19, 31.45], [4.59, 3.89, 29.6], [6.77, 4.62, 28.73], [5.32, 5.35, 26.95], [6.04, 3.4, 25.71], [2.44, 6.78, 37.75], [4.6, 0.31, 37.06], [3.16, 1.03, 35.16], [5.32, 1.75, 34.24], [2.44, 6.78, 32.38], [4.6, 0.31, 31.45], [3.16, 1.05, 29.58], [5.32, 1.75, 28.58], [3.9, 2.47, 26.73], [4.6, 0.1, 25.7], [1.01, 3.9, 37.75], [3.16, 4.62, 37.06], [1.72, 5.34, 35.16], [3.88, 6.06, 34.24], [1.0, 3.91, 32.38], [3.16, 4.63, 31.45], [1.72, 5.35, 29.6], [3.86, 6.07, 28.73], [2.43, 6.78, 26.86], [3.17, 4.67, 25.94], [6.76, 1.03, 37.75], [1.72, 1.74, 37.06], [0.29, 2.46, 35.16], [2.44, 3.18, 34.24], [6.76, 1.03, 32.38], [1.72, 1.75, 31.45], [0.28, 2.45, 29.58], [2.47, 3.19, 28.66], [1.01, 3.91, 26.86], [1.72, 1.75, 26.0]], "largest_force_eV_per_A": 0.05}, "run_times": ["structure search with the learned potential PET-MAD and D3 (134 atoms): 275 s on 16 vCPUs (AMD EPYC).", "r²SCAN+rVV10 potentials and edges of a bulk crystal in our DFT code (6 atoms): 4 s on 16 vCPUs (AMD EPYC).", "HSE06 band edges of a bulk crystal in our DFT code (6 atoms): 6 s on 16 vCPUs (AMD EPYC).", "r²SCAN+rVV10 relaxation of a slab in our DFT code, 3 runs (50 to 134 atoms): 39 to 329 s each on 16 vCPUs (AMD EPYC).", "r²SCAN+rVV10 single point of a slab in our DFT code (134 atoms): 156 s on 60 vCPUs (Intel Xeon).", "r²SCAN+rVV10 single point of a slab in our DFT code, 2 runs (50 to 84 atoms): 50 to 147 s each on 16 vCPUs (AMD EPYC, Intel Xeon)."]}